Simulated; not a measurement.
{"property": "binding of a point defect to a dislocation", "host": "W", "host_structure": "bcc", "dislocation": "1/2⟨111⟩ edge dislocation", "burgers_vector": "1/2⟨111⟩, 2.73 Å long", "line": "⟨112⟩", "glide_plane": "{110}", "defect": "interstitial B", "series": ["Interstitials at the 1/2⟨111⟩ edge dislocation in W, by defect", "Interstitial B at the dislocations of W, by dislocation", "Interstitial B at the 1/2⟨111⟩ edge dislocation in bcc elements, by host"], "definition": "The defect's energy in the perfect crystal less that at its best place found at the core, each over the same cell without it, so that a positive value means attraction. The defect is defined by the atoms added and removed, and may take any shape.", "cell": "A periodic cell of 609 atoms, 7.7 Å long along the line, has two straight dislocations of opposite sign. Each lies 24 Å from the nearest other, and the cell was strained to cancel its mean normal stresses across the line, which leaves shear stresses of up to 0.2 GPa. One dislocation takes the defect.", "method": "Plane-wave PAW DFT in our DFT code, at 0 K, with no vibrations or spin–orbit coupling. Every run has a cutoff of 330 eV (the middle of its fade, and below the program's default for many elements), with our DFT code's larger frozen core for W, and Gaussian smearing of 0.25 eV. PBEsol relaxed the structures, at its own lattice. The values in r²SCAN and RPBE are single points on those, scaled to each one's own volume. Each supercell's energy follows our DFT code's search for lower electronic states, magnetic ones included. The reference is a perfect supercell of 216 atoms with the same length along the line. Forces are under 0.02 eV/Å, with the atoms over 11 Å across the line from the defect held, on a 1×1×2 k-mesh that is shifted by a quarter step. Half-shifted meshes of 2×2×8 and 3×3×8 in the two cells, run from the same moments with no new search, change PBEsol's binding by +0.09 eV, which is added to each method's value. They also decide between places within 0.08 eV.", "search": "At the core the learned potential PET-MAD made 88 relaxations, from unlike hollows and other places and from random leaps. DFT relaxed 3 structures: the lowest of those. The perfect crystal was searched likewise, with 1 in DFT.", "known_errors": "This kind of calculation narrowly missed its check against measurements. r²SCAN gave 9 of 13 bindings within a factor of 1.5 (median error 18%), while H in Al, N in Fe, O in Ta and Ag in Al were 36 to 70% too weak. Differences between like cases had 13 of 16 signs right, but a median error of 53%, where 50% was allowed. That covers only the hosts Al, Fe, Ni, Cu, Ag, Ta and W. In a test with embedded-atom potentials, this cell bound a vacancy 6% more strongly in W and 2% more strongly in Fe than a cell over twice as wide. In 5 DFT repeats, a line at least half as long again changed the binding by 0.015 eV (3%) on average. In 11 random cases, a search twice as wide and from another seed changed none by over 0.03 eV (3%). On nine bindings in Al, Cu, Mo and W, eight of them in smaller cells, r²SCAN in VASP differed by 0.012 eV (2%) on average, and by at most 0.035 eV (9%). On 27 in Al, Nb and Ta it differed by 0.029 eV (4%) on average, and most for Fe, whose moments differed too: by 0.12 eV (14%) in Ta, and by 0.23 eV in Nb, where our DFT code found no binding. In 58 tests of r²SCAN, PBEsol and RPBE on small cells, these settings gave forces within 0.5% of those at 600 eV with the default cores.", "binding_energy_eV": {"PBEsol": 2.81, "r²SCAN": 2.97, "RPBE": 2.64}, "agreement": "All find attraction. They span 0.33 eV, or 12% of their mean size.", "by_place": {"about": "PBEsol's binding at each unlike place that it relaxed, on the relaxations' mesh, plus the finer meshes' change of the best place's binding. So the other rows can be 0.1 eV off.", "columns": ["x from the core's middle (Å)", "y", "the clean site's volume (% over the crystal's)", "nearest atoms", "binding (eV)"], "rows": [[0.7, 1.0, 5.9, "7 W at 2.19–2.69 Å", 2.81], [-0.3, 1.2, 5.9, "7 W at 2.14–2.61 Å", 2.75], [0.2, 1.4, 7.7, "7 W at 2.15–2.68 Å", 2.75]]}, "structures_in_PBEsol": {"about": "Of the main states. Atoms are given in Å from the guest, with z along the line, and at the core y normal to {110}. The crystal's nearest neighbours are 2.73 Å apart. An interstitial's clean site is the six nearest atoms of the clean cell. A Löwdin charge depends on its basis, and suits only a comparison of the two places.", "clean_core": {"atoms_unlike_the_crystal's_by_common_neighbour_analysis_in_7.73_ang_of_line": {"other": 12}}, "at_the_core": {"ang_from_the_core's_middle": 1.2, "side": "on the glide plane", "clean_site's_Voronoi_volume_percent_over_the_crystal's": 5.9, "nearest_atoms": "7 W at 2.19–2.69 Å", "host_atoms_that_moved_over_0.3_bonds": 0, "Lowdin_charge_e": -0.85, "moment_added_to_the_cell_muB": 0.0, "atoms": ["B 0.00 0.00 0.00", "W 2.04 0.80 -0.07", "W -2.07 0.72 -0.10", "W -0.92 -1.68 1.20", "W 0.81 -1.65 -1.36", "W 1.58 -1.51 1.23", "W -0.12 0.74 2.41", "W -1.68 -1.56 -1.41", "W 0.87 0.76 -2.63", "W -0.45 2.83 -1.39", "W 0.60 2.92 1.16", "W 3.32 -1.42 -1.35", "W -0.03 -3.86 -0.09", "W 2.84 0.86 2.52", "W -3.42 -1.51 1.15", "W -2.77 0.79 -2.74", "W -2.45 2.93 1.23"]}, "in_the_perfect_crystal": {"nearest_atoms": "6 W at 1.98–2.19 Å", "host_atoms_that_moved_over_0.3_bonds": 0, "Lowdin_charge_e": -0.84, "moment_added_to_the_cell_muB": 0.0, "atoms": ["B 0.00 0.00 0.00", "W 1.14 -1.39 0.82", "W -1.14 1.39 -0.82", "W 0.00 -1.10 -1.89", "W 0.00 1.10 1.89", "W 1.79 1.10 -0.63", "W -1.79 -1.10 0.63", "W -2.76 1.14 1.89", "W 2.76 -1.14 -1.89", "W 0.90 1.13 -3.22", "W -0.90 -1.13 3.22", "W 0.89 3.36 0.62", "W -0.89 -3.36 -0.62", "W 2.74 1.10 1.95", "W -2.74 -1.10 -1.95", "W -1.86 3.42 0.64", "W 1.86 -3.42 -0.64", "W 0.01 3.41 -1.98", "W -0.01 -3.41 1.98", "W 3.72 -1.13 0.67", "W -3.72 1.13 -0.67", "W -1.85 1.13 -3.31", "W 1.85 -1.13 3.31"]}}, "run_times": ["PBEsol relaxation of the host alone in the dipole's cell, with a search for lower electronic states, in our DFT code (609 atoms): 160 s on one H200.", "a search of a defect's sites and shapes, with the learned potential PET-MAD, 2 runs (216 to 609 atoms): 178 to 451 s each on 16 vCPUs (AMD EPYC).", "PBEsol relaxation of the defect in the dipole's cell, with a search for lower electronic states, in our DFT code (610 atoms): 138 s on one H200.", "PBEsol relaxation of the defect in the dipole's cell, with a search for lower electronic states, in our DFT code, 2 runs (610 atoms): 131 to 163 s each on one H100.", "PBEsol single point of the host alone in the dipole's cell, on a finer mesh, in our DFT code (609 atoms): 91 s on one H200.", "PBEsol single point of the defect in the dipole's cell, on a finer mesh, in our DFT code (610 atoms): 85 s on one H200.", "PBEsol single point of the defect in the dipole's cell, on a finer mesh, in our DFT code, 2 runs (610 atoms): 85 to 86 s each on one H100.", "r²SCAN single point of the defect in the dipole's cell, with a search for lower electronic states, in our DFT code (610 atoms): 190 s on one H100.", "r²SCAN single point of the host alone in the dipole's cell, with a search for lower electronic states, in our DFT code (609 atoms): 192 s on one H200.", "RPBE single point of the defect in the dipole's cell, with a search for lower electronic states, in our DFT code (610 atoms): 103 s on one H100.", "RPBE single point of the host alone in the dipole's cell, with a search for lower electronic states, in our DFT code (609 atoms): 109 s on one H200.", "PBEsol relaxation of the host alone in the perfect supercell, with a search for lower electronic states, in our DFT code (216 atoms): 879 s on 8 vCPUs (AMD EPYC).", "PBEsol relaxation of the defect in the perfect supercell, with a search for lower electronic states, in our DFT code (217 atoms): 1,745 s on 8 vCPUs (AMD EPYC).", "PBEsol single point of the host alone in the perfect supercell, on a finer mesh, in our DFT code (216 atoms): 26 s on one H200.", "PBEsol single point of the defect in the perfect supercell, on a finer mesh, in our DFT code (217 atoms): 23 s on one H100.", "r²SCAN single point of the defect in the perfect supercell, with a search for lower electronic states, in our DFT code (217 atoms): 2,255 s on 8 vCPUs (AMD EPYC).", "r²SCAN single point of the host alone in the perfect supercell, with a search for lower electronic states, in our DFT code (216 atoms): 1,447 s on 8 vCPUs (AMD EPYC).", "RPBE single point of the defect in the perfect supercell, with a search for lower electronic states, in our DFT code (217 atoms): 1,522 s on 8 vCPUs (AMD EPYC).", "RPBE single point of the host alone in the perfect supercell, with a search for lower electronic states, in our DFT code (216 atoms): 934 s on 8 vCPUs (AMD EPYC)."]}